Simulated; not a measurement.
{"material": "Pnma Ni₂Ge(001) on F-43m InAs(110)", "family": "metals on semiconductors and insulators", "design": {"substrate": "InAs", "film": "Ni2Ge", "fit": 1}, "method": "One abrupt interface between two stoichiometric slabs in vacuum, at 0 K, with the film strained to the substrate. Indices are on the axes of each space group's standard setting. Each crystal was relaxed beforehand in r²SCAN+rVV10 in VASP. The learned potential PET-MAD ranked its faces and endings, and with D3 chose the arrangement, and but for magnetic metals and some other magnets set the film's thinning and inner displacements and each slab's far face, which DFT holds as they are. r²SCAN+rVV10 in our DFT code (PAW, 480 eV, dipole correction) relaxed up to 6 Å on each side of the interface, and the same atoms of each slab alone, for up to three pairs of endings. The values are those of the pair with the highest work of separation less the cost of its two cuts, which is the potential's less what the bare slabs gain in DFT. Band edges are those of the unstrained bulk crystals in HSE06, plus any spin–orbit shift from r²SCAN in VASP, lined up by the atoms' potentials in each slab's middle, and followed to the interface along any field there.", "check_against_measurements": {"summary": "The barriers were compared with published measurements on 249 pairs, whatever face was measured and with a pair's two barriers related by its measured gap, and were 0.45 eV off for electrons and 0.53 for holes (root mean square), with the largest misses on wide gaps. Their differences between two substrates under one metal beat predicting none, though for electrons only narrowly without the gaps of over 5 eV, but those between two metals on one substrate didn't: they were 0.44 eV off against 0.38, though 70% of those measured at 0.2 eV or more had the right sign. The works were compared with those of 62 pairs, mostly from liquid drops on ceramics or glass and then raised by 28% (the median by which the solid metals' calculated surface energies exceed their liquids' measured surface tensions), and were 0.76 J/m² too high on average, most of all on nitrides, SiC and diamond, and their differences were worse than predicting none (1.04 against 0.54 J/m²). The dipole is unchecked. Where two metals' barriers were calculated to differ by 0.65 eV or more, the measured difference was typically a third of that, so a ranking of metals is the calculation's, and may not hold in real contacts. The 25 electron barriers that were calculated at 0.6 eV or less, with 1.5 eV or more for holes, were 0.5 eV too low on average. About a fifth of the library was added after this comparison: most of its magnets, ordered alloys and semimetals, every crystal of over 24 atoms, and those with Pr, Nd or a noble gas. Eleven electron barriers with those metals, seven of them Cr's, were then 0.77 eV off, or 0.43 without Cr on BN, which was 2.2 eV too low. Three more were stopped unfinished.", "properties": {"electron barrier": {"bar": "missed, with an error in a change of substrate of 0.63 eV, against a bar of 0.40 and 1.31 for predicting no change", "least_change_taken_as_resolved": "0.65 eV"}, "hole barrier": {"bar": "missed, with an error in a change of substrate of 0.80 eV, against a bar of 0.40 and 1.71 for predicting no change", "least_change_taken_as_resolved": "0.8 eV"}}, "failed": {"a barrier's change between two metals on one substrate": "an error of 0.44 eV, against a bar of 0.40 and 0.38 for predicting no change", "work of separation": "an error in a change of 1.04 J/m², against a bar of 0.45 and 0.54 for predicting no change"}}, "known_limit": "Against measurements of liquid metals on crystals with a gap, this method's works of separation did worse than predicting no change. They are those of ideal, clean faces, and can be many times the measured ones, above all on diamond, SiC and nitrides. Our DFT code often warns that a k-mesh, which is shifted off Γ, lacks the crystal's symmetry. For 107 bulk crystals with that warning, the HSE06 gaps were within 0.1 eV of VASP's. Its effect on the slabs is untested.", "warnings": ["Nothing tests how far the two crystals would react in time, or whether this interface could be grown. Other faces, endings or oxygen contents can give very different values."], "caution": "Some of these results are doubtful; see the notes after them.", "substrate": {"formula": "InAs", "space_group": "F-43m", "lattice_lengths_A": [6.088, 6.088, 6.088], "face": "(110)", "cells_in_the_ending": 1, "outer_planes_before_relaxing": "InAs, InAs at 2.2 Å", "on_the_relaxed_bare_face": "each element's outermost atom lies at a depth of 0.0 Å for As and 0.7 Å for In", "hse06_gap_eV": 0.29, "r2scan_rvv10_gap_without_spin_orbit_coupling_eV": 0.12, "spin_orbit_coupling_included": true, "bare_ionisation_energy_eV": 5.13, "bare_electron_affinity_eV": 4.84}, "film": {"formula": "Ni2Ge", "space_group": "Pnma", "lattice_lengths_A": [5.055, 3.787, 7.165], "face": "(001)", "cells_in_the_ending": 1, "outer_planes_before_relaxing": "Ni, Ni at 0.6 Å, Ge at 1.3 Å, Ni at 1.7 Å", "on_the_relaxed_bare_face": "each element's outermost atom lies at a depth of 0.0 Å for Ni and 0.5 Å for Ge", "note": "The lattice lengths are the unstrained crystal's, and the bare levels the strained film's.", "bare_work_function_eV": 4.75}, "fit": "4 cells of Ni₂Ge(001) on 3 of InAs(110), with [010] along [1-1-2], in 78.6 Å² and 162 atoms; the film is strained by +4.3% and −1.6% in the plane and −0.7% along its normal", "values": {"electron_barrier_eV": -0.4, "hole_barrier_eV": 0.69, "work_of_separation_J_per_m2": 2.15, "shortest_distance_across_A": 2.31, "interface_dipole_eV": 0.32}, "standard_errors": {"electron_barrier_eV": 0.4, "hole_barrier_eV": 0.4, "interface_dipole_eV": 0.4}, "definitions": {"electron_barrier_eV": "The substrate's conduction edge less the Fermi level.", "hole_barrier_eV": "The Fermi level less the substrate's valence edge.", "work_of_separation_J_per_m2": "The energy to part the interface into two relaxed slabs, with the film still strained.", "shortest_distance_across_A": "The shortest distance between an atom of the substrate and one of the film.", "interface_dipole_eV": "How far joining raises the film's levels against the substrate's, from where a common vacuum level puts them.", "standard_errors": "Rough allowances for tied endings, a field in a slab, charge in r²SCAN's bands or a semimetal's gap on the k-mesh. They aren't statistical, and leave out the method's own error."}, "search": ["the learned potential PET-MAD, with D3's dispersion, relaxed 48 placings of 3 pairs of endings, and has a work of separation of 2.23 J/m² for this one", "InAs ends, before relaxing and in one cell of its face, in InAs, InAs at 2.2 Å", "Ni₂Ge ends, before relaxing and in one cell of its face, in Ni, Ni at 0.6 Å, Ge at 1.3 Å, Ni at 1.7 Å"], "other_endings": ["in the same DFT with Ni₂Ge ending in Ni, Ge at 0.4 Å, Ni at 1.1 Å, Ni at 1.7 Å, which ranks 0.38 J/m² behind: electron barrier −0.41 eV, hole barrier 0.70 eV, dipole +0.12 eV and work of separation 1.76 J/m², with a bare work function of 4.54 eV for Ni₂Ge and Ni–As nearest across (its joined cell's furthest atom, of In, moved 1.19 Å; less sure, for charge in r²SCAN's own bands, a negative barrier and the start of a reaction or of mixing)", "in the same DFT with Ni₂Ge ending in Ge, Ni at 0.4 Å, Ni at 1.2 Å, Ge at 1.6 Å, which ranks 0.91 J/m² behind: electron barrier −0.48 eV, hole barrier 0.77 eV, dipole +0.48 eV and work of separation 1.23 J/m², with a bare work function of 4.83 eV for Ni₂Ge and Ni–As nearest across (its joined cell's furthest atom, of In, moved 1.18 Å; less sure, for charge in r²SCAN's own bands, a negative barrier and the start of a reaction or of mixing)"], "bonding": "shortest distance across 2.31 Å (Ni–As, the film's atom first); contacts within 1.17 times their covalent radii and 0.7 Å of both atoms' shortest: Ni–As 15.3 per nm² at 2.31–2.51 Å, Ni–In 15.3 per nm² at 2.44–2.93 Å", "structure": {"cell_A": [[4.305, 6.088, 0.0], [-8.609, 6.088, 0.0], [0.0, 0.0, 50.4]], "symbols": "In As In As In As In As In As In As In As In As In As In As In As In As In As In As In As In As In As In As In As In As In As In As In As In As In As In As In As In As In As In As In As In As In As Ge Ni Ni Ge Ni Ni Ge Ni Ni Ge Ni Ni Ge Ni Ni Ge Ni Ni Ge Ni Ni Ge Ni Ni Ge Ni Ni Ge Ni Ni Ge Ni Ni Ge Ni Ni Ge Ni Ni Ge Ni Ni Ge Ni Ni Ge Ni Ni Ge Ni Ni Ge Ni Ni Ge Ni Ni Ge Ni Ni Ge Ni Ni Ge Ni Ni Ge Ni Ni Ge Ni Ni Ge Ni Ni Ge Ni Ni Ge Ni Ni Ge Ni Ni Ge Ni Ni Ge Ni Ni Ge Ni Ni Ge Ni Ni", "substrate_atoms": 66, "positions_from_the_learned_potential_A": [[-4.3, 6.52, 7.64], [-2.15, 7.81, 6.91], [-2.14, 9.12, 9.22], [-4.3, 10.64, 9.34], [-4.3, 6.11, 11.5], [-2.15, 7.64, 11.44], [-2.15, 9.13, 13.61], [-4.3, 10.65, 13.61], [-4.3, 6.09, 15.77], [-2.15, 7.61, 15.77], [-2.15, 9.13, 17.92], [-4.3, 4.57, 17.92], [-4.3, 6.09, 20.07], [-2.15, 7.61, 20.07], [-2.15, 9.13, 22.22], [-4.3, 10.65, 22.22], [-4.36, 6.23, 24.21], [-2.12, 7.54, 24.28], [-2.17, 9.23, 26.23], [-4.22, 10.85, 26.56], [-4.14, 5.75, 28.27], [-2.35, 7.8, 28.38], [0.0, 0.43, 7.64], [-6.45, 7.81, 6.91], [-6.45, 9.12, 9.22], [0.01, 4.55, 9.34], [0.0, 0.02, 11.5], [-6.45, 7.64, 11.44], [-6.46, 9.13, 13.61], [0.0, 4.57, 13.61], [-4.3, 12.18, 15.77], [-6.46, 7.61, 15.77], [2.15, 3.04, 17.92], [-4.3, 10.65, 17.92], [0.0, 0.0, 20.07], [-6.46, 7.61, 20.07], [2.15, 3.04, 22.22], [0.0, 4.57, 22.22], [-8.55, 6.17, 24.33], [-6.45, 7.76, 24.52], [-6.32, 9.25, 26.79], [-0.07, 4.41, 26.65], [-3.46, 11.43, 29.03], [-5.64, 8.4, 29.34], [0.0, 6.52, 7.64], [-2.15, 1.72, 6.91], [-2.14, 3.03, 9.22], [-4.3, 4.55, 9.34], [0.0, 6.11, 11.5], [-2.15, 1.55, 11.44], [-2.15, 3.04, 13.61], [-4.3, 4.57, 13.61], [-0.0, 6.09, 15.77], [2.15, 7.61, 15.77], [-2.15, 3.04, 17.92], [-0.0, 4.57, 17.92], [0.0, 6.09, 20.07], [2.15, 7.61, 20.07], [-2.15, 3.04, 22.22], [-4.3, 4.57, 22.22], [-0.02, 5.95, 24.44], [2.11, 7.49, 24.37], [-2.22, 2.82, 26.56], [-4.24, 4.45, 26.1], [-1.02, 5.38, 28.91], [-3.18, 2.25, 29.17], [-3.16, 11.27, 43.49], [3.45, 6.59, 43.02], [-4.9, 10.21, 42.3], [1.75, 5.51, 41.97], [-2.52, 10.82, 41.19], [3.96, 6.23, 40.58], [-4.59, 10.0, 39.98], [1.63, 5.6, 39.61], [-2.99, 11.15, 38.7], [3.21, 6.76, 38.33], [-5.33, 10.53, 37.71], [1.13, 5.96, 37.03], [-3.25, 11.33, 36.41], [3.47, 6.59, 36.03], [-4.86, 10.19, 35.18], [1.84, 5.45, 34.78], [-2.52, 10.81, 34.13], [3.92, 6.25, 33.51], [-4.62, 9.99, 32.89], [1.61, 5.62, 32.5], [-3.21, 11.25, 31.58], [3.25, 6.74, 31.07], [-5.5, 10.45, 30.69], [1.1, 6.17, 30.18], [1.15, 8.22, 43.49], [-0.85, 9.64, 43.02], [-0.59, 7.17, 42.3], [-2.55, 8.55, 41.97], [1.78, 7.77, 41.19], [-0.34, 9.28, 40.58], [-0.29, 6.96, 39.98], [-2.68, 8.64, 39.61], [1.32, 8.1, 38.7], [-1.09, 9.8, 38.33], [-1.02, 7.48, 37.71], [-3.17, 9.0, 37.03], [1.06, 8.28, 36.41], [-0.84, 9.64, 36.03], [-0.51, 7.12, 35.14], [-2.42, 8.48, 34.78], [1.8, 7.77, 34.12], [-0.35, 9.31, 33.48], [-0.32, 7.02, 32.8], [-2.66, 8.67, 32.49], [1.27, 8.16, 31.62], [-1.31, 9.96, 31.02], [-0.94, 7.75, 30.32], [-3.4, 8.91, 30.12], [-5.31, 8.22, 43.49], [1.3, 3.55, 43.02], [-7.05, 7.17, 42.3], [-0.4, 2.47, 41.97], [-4.67, 7.77, 41.19], [1.81, 3.19, 40.58], [-6.75, 6.96, 39.98], [-0.52, 2.55, 39.61], [-5.14, 8.1, 38.7], [1.06, 3.71, 38.33], [-7.48, 7.48, 37.71], [-1.02, 2.92, 37.03], [-5.4, 8.28, 36.41], [1.32, 3.55, 36.03], [-7.01, 7.14, 35.17], [-0.3, 2.42, 34.78], [-4.64, 7.75, 34.18], [1.76, 3.21, 33.46], [-6.77, 6.96, 32.86], [-0.54, 2.56, 32.5], [-5.13, 8.09, 31.71], [0.84, 3.9, 31.02], [1.08, 1.58, 30.68], [-1.21, 3.01, 30.19], [-1.0, 5.18, 43.49], [-3.01, 6.59, 43.02], [-2.75, 4.13, 42.3], [-4.7, 5.51, 41.97], [-0.37, 4.73, 41.19], [-2.49, 6.23, 40.58], [-2.44, 3.91, 39.98], [-4.83, 5.6, 39.61], [-0.83, 5.06, 38.7], [-3.24, 6.76, 38.33], [-3.17, 4.44, 37.71], [-5.33, 5.96, 37.03], [-1.09, 5.24, 36.41], [-2.99, 6.59, 36.03], [-2.67, 4.08, 35.15], [-4.59, 5.43, 34.79], [-0.38, 4.74, 34.06], [-2.5, 6.25, 33.55], [-2.47, 3.94, 32.81], [-4.86, 5.57, 32.51], [-1.11, 5.3, 31.49], [-3.19, 6.7, 31.24], [-3.36, 4.4, 30.46], [-5.58, 6.16, 30.22]], "relaxed_positions_A": [[-4.3, 6.52, 7.64], [-2.15, 7.81, 6.91], [-2.14, 9.12, 9.22], [-4.3, 10.64, 9.34], [-4.3, 6.11, 11.5], [-2.15, 7.64, 11.44], [-2.15, 9.13, 13.61], [-4.3, 10.65, 13.61], [-4.3, 6.09, 15.77], [-2.15, 7.61, 15.77], [-2.15, 9.13, 17.92], [-4.3, 4.57, 17.92], [-4.3, 6.09, 20.07], [-2.15, 7.61, 20.07], [-2.15, 9.13, 22.22], [-4.3, 10.65, 22.22], [-4.36, 6.23, 24.23], [-2.13, 7.55, 24.28], [-2.19, 9.26, 26.24], [-4.24, 10.89, 26.58], [-4.15, 5.73, 28.27], [-2.35, 7.82, 28.38], [0.0, 0.43, 7.64], [-6.45, 7.81, 6.91], [-6.45, 9.12, 9.22], [0.01, 4.55, 9.34], [0.0, 0.02, 11.5], [-6.45, 7.64, 11.44], [-6.46, 9.13, 13.61], [0.0, 4.57, 13.61], [-4.3, 12.18, 15.77], [-6.46, 7.61, 15.77], [2.15, 3.04, 17.92], [-4.3, 10.65, 17.92], [0.0, 0.0, 20.07], [-6.46, 7.61, 20.07], [2.15, 3.04, 22.22], [0.0, 4.57, 22.22], [-8.54, 6.17, 24.34], [-6.45, 7.78, 24.52], [-6.31, 9.24, 26.85], [-0.07, 4.41, 26.66], [-3.47, 11.44, 29.08], [-5.63, 8.38, 29.37], [0.0, 6.52, 7.64], [-2.15, 1.72, 6.91], [-2.14, 3.03, 9.22], [-4.3, 4.55, 9.34], [0.0, 6.11, 11.5], [-2.15, 1.55, 11.44], [-2.15, 3.04, 13.61], [-4.3, 4.57, 13.61], [0.0, 6.09, 15.77], [2.15, 7.61, 15.77], [-2.15, 3.04, 17.92], [0.0, 4.57, 17.92], [0.0, 6.09, 20.07], [2.15, 7.61, 20.07], [-2.15, 3.04, 22.22], [-4.3, 4.57, 22.22], [-0.03, 5.95, 24.47], [2.11, 7.49, 24.34], [-2.21, 2.8, 26.57], [-4.23, 4.43, 26.08], [-1.04, 5.38, 28.93], [-3.12, 2.21, 29.18], [-3.21, 11.3, 43.5], [3.4, 6.63, 43.04], [-4.95, 10.25, 42.31], [1.7, 5.54, 41.98], [-2.57, 10.85, 41.21], [3.91, 6.27, 40.59], [-4.64, 10.03, 39.99], [1.58, 5.63, 39.62], [-3.04, 11.18, 38.71], [3.16, 6.79, 38.35], [-5.38, 10.56, 37.72], [1.08, 5.99, 37.05], [-3.3, 11.36, 36.42], [3.42, 6.63, 36.04], [-4.9, 10.21, 35.19], [1.81, 5.46, 34.79], [-2.54, 10.82, 34.21], [3.94, 6.26, 33.5], [-4.61, 9.99, 32.92], [1.63, 5.66, 32.52], [-3.16, 11.22, 31.64], [3.26, 6.74, 31.07], [-5.47, 10.45, 30.73], [1.13, 6.14, 30.18], [1.1, 8.26, 43.5], [-0.91, 9.67, 43.04], [-0.64, 7.21, 42.31], [-2.6, 8.59, 41.98], [1.73, 7.81, 41.21], [-0.39, 9.31, 40.59], [-0.34, 6.99, 39.99], [-2.73, 8.67, 39.62], [1.27, 8.14, 38.71], [-1.14, 9.84, 38.35], [-1.07, 7.52, 37.72], [-3.23, 9.04, 37.05], [1.01, 8.32, 36.42], [-0.89, 9.67, 36.04], [-0.54, 7.13, 35.14], [-2.45, 8.5, 34.79], [1.78, 7.78, 34.16], [-0.36, 9.3, 33.5], [-0.34, 7.03, 32.8], [-2.64, 8.66, 32.49], [1.27, 8.17, 31.63], [-1.28, 9.95, 31.03], [-0.89, 7.75, 30.28], [-3.39, 8.92, 30.11], [-5.36, 8.26, 43.5], [1.25, 3.58, 43.04], [-7.1, 7.21, 42.31], [-0.45, 2.5, 41.98], [-4.72, 7.81, 41.21], [1.76, 3.22, 40.59], [-6.8, 6.99, 39.99], [-0.57, 2.59, 39.62], [-5.19, 8.14, 38.71], [1.01, 3.75, 38.35], [-7.53, 7.52, 37.72], [-1.07, 2.95, 37.05], [-5.45, 8.32, 36.42], [1.26, 3.58, 36.04], [-7.05, 7.16, 35.18], [-0.33, 2.44, 34.79], [-4.66, 7.77, 34.24], [1.76, 3.22, 33.45], [-6.74, 6.95, 32.9], [-0.57, 2.55, 32.51], [-5.12, 8.09, 31.74], [0.86, 3.9, 31.11], [1.1, 1.58, 30.75], [-1.17, 3.0, 30.2], [-1.06, 5.21, 43.5], [-3.06, 6.63, 43.04], [-2.8, 4.16, 42.31], [-4.76, 5.54, 41.98], [-0.42, 4.76, 41.21], [-2.55, 6.27, 40.59], [-2.49, 3.95, 39.99], [-4.88, 5.63, 39.62], [-0.88, 5.09, 38.71], [-3.3, 6.79, 38.35], [-3.23, 4.47, 37.72], [-5.38, 5.99, 37.05], [-1.14, 5.27, 36.42], [-3.04, 6.63, 36.04], [-2.69, 4.09, 35.15], [-4.61, 5.44, 34.79], [-0.39, 4.75, 34.08], [-2.52, 6.26, 33.55], [-2.48, 3.96, 32.82], [-4.83, 5.55, 32.51], [-1.11, 5.29, 31.5], [-3.19, 6.7, 31.25], [-3.34, 4.37, 30.44], [-5.57, 6.15, 30.21]], "largest_force_eV_per_A": 0.021}, "notes_on_the_results": {"warnings": ["r²SCAN all but closes InAs's gap, so its edges are less sure.", "The Fermi level has reached r²SCAN's own conduction band, whose carriers hold it back, so the barriers are less sure. The edges are read just behind the relaxed atoms.", "A negative barrier's size isn't reliable, since the edges were corrected after the charge had settled, and the k-mesh misses the band's extremum. It means that there is little or no barrier, and that the other is about the gap.", "The joined cell has rearranged, moving an atom of As in InAs by 1.3 Å, and another search could end elsewhere.", "The crystals have begun to react or mix, and the values include that. These atoms have lost at least half of their shortest bonds to their own crystal, and are bonded to the other: 1 In of InAs (from As to Ni) and 1 As of InAs (from In to Ni)."]}, "run_times": ["structure search with the learned potential PET-MAD and D3 (162 atoms): 458 s on 16 vCPUs (AMD EPYC).", "r²SCAN+rVV10 potentials and edges of a bulk crystal in our DFT code (2 atoms): 4 s on 16 vCPUs (AMD EPYC).", "HSE06 band edges of a bulk crystal in our DFT code (2 atoms): 6 s on 16 vCPUs (AMD EPYC).", "r²SCAN+rVV10 relaxation of a slab in our DFT code, 7 runs (66 to 162 atoms): 83 to 1,238 s each on 16 vCPUs (Intel Xeon).", "r²SCAN+rVV10 single point of a slab in our DFT code, 3 runs (162 atoms): 321 to 651 s each on 60 vCPUs (AMD EPYC, Intel Xeon).", "r²SCAN+rVV10 single point of a slab in our DFT code, 4 runs (66 to 96 atoms): 188 to 382 s each on 16 vCPUs (Intel Xeon)."]}